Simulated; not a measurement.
{"formula": "La2CuIn7", "space_group": "P4mm", "property": "orbital make-up of the electronic states", "method": {"name": "r²SCAN, with Löwdin's projections of the states", "program": "our DFT code", "known_error": "In our tests on 61 crystals, our DFT code and VASP agreed within 0.05 eV on a centre and 1 point on a share nine times in ten, but another choice of orbitals often changes a share by 10 to 60% of itself, and typically moves a centre by 0.1 eV, or by 0.3 for an early metal's d and 0.7 for a metal's p."}, "notes": ["Our DFT code projects the states on free atoms' orbitals, made orthogonal by Löwdin's method, and our own script averages over energy, so counts and shares are approximate.", "A shell's centre is the mean energy of the middle 80% of its filled states, over all its element's atoms, and its marks are the means around their 10% and 90% points. Its count includes its share of the bonds, so a formally empty shell has one too.", "Energies are from the Fermi level, and states are counted down to −12 eV, or −17 for La 5d, In 5s and In 5p. A shell may have gaps between its marks, so its centre is a mean and needn't be a level. Weight in a distant band can pull a mark far out, and the centre too.", "Densities of states are of both spins, and are converged to about 5%, except beside narrow peaks and in dips. Those at the Fermi level are averaged over about 0.1 eV, so beside a steep edge they take in its tail.", "The rest of the states lies in shells that aren't named, such as most elements' outer s, or in no orbital, as between the atoms. Most metals' empty p shells aren't projected on, so their neighbours' counts and shares take in part of that weight.", "The d shell of La is wide enough to take in part of the neighbours' states, so its weight in the filled states and at the Fermi level can be too high.", "The f shell of La is empty in the free atom, so its count is mixed in from other states, and its weight in the filled states and at the Fermi level depends much on the projection.", "These states are calculated without spin–orbit coupling, which would split In 5p."], "values": {"filled_shells": {"La 5d": {"electrons_per_atom": 2.1, "centre_eV": -2.21, "lower_mark_eV": -6.3, "upper_mark_eV": -0.5}, "La 4f": {"electrons_per_atom": 0.2, "centre_eV": -1.22, "lower_mark_eV": -4.0, "upper_mark_eV": -0.1}, "Cu 3d": {"electrons_per_atom": 9.7, "centre_eV": -3.43, "lower_mark_eV": -3.9, "upper_mark_eV": -2.7}, "In 5s": {"electrons_per_atom": 1.1, "centre_eV": -6.07, "lower_mark_eV": -9.1, "upper_mark_eV": -2.1}, "In 5p": {"electrons_per_atom": 2.1, "centre_eV": -3.31, "lower_mark_eV": -7.5, "upper_mark_eV": -0.9}}, "states_at_the_fermi_level_per_eV_per_atom": 0.3, "mean_states_per_eV_per_atom_in_ranges_from_the_fermi_level": {"−1.5 to 0 eV": 0.37, "−0.3 to 0 eV": 0.3, "0 to 0.3 eV": 0.38, "0 to 1.5 eV": 1.7}, "shares_at_the_fermi_level_percent": {"In 5p": 38, "La 5d": 31, "In 5s": 14, "La 4f": 9, "Cu 3d": 2, "the rest": 4}, "states_at_the_fermi_level_per_eV_per_atom_of_its_element": {"La 5d": 0.47, "La 4f": 0.14, "Cu 3d": 0.068, "In 5s": 0.061, "In 5p": 0.17}}, "structure": {"cell": {"a": 4.696, "c": 11.704}, "sites": [["La", "1a", 0, 0, 0], ["La", "1b", 0.5, 0.5, 0.4854], ["Cu", "1a", 0, 0, 0.3618], ["In", "1a", 0, 0, 0.5757], ["In", "1b", 0.5, 0.5, 0.1081], ["In", "1b", 0.5, 0.5, 0.8757], ["In", "2c", 0.5, 0, 0.2593], ["In", "2c", 0.5, 0, 0.7304]], "relaxed_in": "r²SCAN", "starting_structure": "a guess, made by putting other elements into another crystal's structure, and relaxing or resizing it with learned potentials"}, "ground_state": {"method": "r²SCAN", "program": "our DFT code", "energy_above_hull_meV_per_atom": 55, "magnetic_order": "none"}, "notes_on_the_results": {"notes": ["Within 1.5 eV of the Fermi level the density of states, per eV and atom and averaged over about 0.1 eV, is highest (5.43) at +1.30 eV. Within 1.5 eV of the Fermi level it is lowest (0.27) at −0.05 eV."]}, "run_times": {"this_property": ["Our DFT code, r²SCAN single point with density of states (10 atoms, 192 k-points, 1,176-point k-mesh for the density of states): 44 s on 16 vCPUs (AMD EPYC)."]}}